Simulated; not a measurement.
{"reaction": "Pt(CH3)2 + CH4 → PtH(CH3)3", "what": "Oxidative addition in the gas: the metal inserts into the C–H bond of CH4.", "about": "One reaction of two uncharged molecules in the gas. The first is a precursor for atomic layer or chemical vapour deposition, a fragment of one or the product of its earlier exchanges, and the other a co-reactant, etchant, by-product or radical that it may meet. Such reactions run where doses overlap, and are only analogues of those on a surface. The reaction was listed by rule, so the same pair may react faster in another way, and its molecules may never have been made. Each is taken as a monomer, though some, such as BH3 and many of Al's, dimerise. Formulas show which atoms are joined, and no multiple bonds.", "method": {"program": "PySCF 2.15.1, in Gaussian basis sets with density fitting. Elements beyond Kr have scalar-relativistic core potentials, and lighter ones no relativity.", "search": "The learned potential OrbMol-v2 searched each molecule's shapes, conformers and spins. It sought the path from random guesses with the bonds half made, and by drawing the free molecules together, and followed each saddle down on both sides. Isomers of one complex are taken to interconvert freely.", "structures": "The lowest few forms of each molecule and the lowest path's saddles were relaxed in ωB97X-D3(BJ), in def2-TZVP with def2-SVP on C and H. So were that path's intermediates, and the reactants' complex and the deepest one where the potential binds them by over 34 kJ/mol, in one whole spin. That functional also gave the harmonic vibrations (by finite differences), the dipoles, the Mayer bond orders and the Hirshfeld charges, whose free atoms are spherical, spin-restricted Hartree–Fock ones.", "energies": "Single points on those structures in def2-TZVPD, with no counterpoise correction. ωB97M-V is the main method, and each molecule has the spin that is lowest in it. Open shells are unrestricted, and so is a singlet saddle, pair's complex or molecule with a partly filled d shell, where ωB97X-D3(BJ) finds that lower. Those states were tested for stability only in that functional, from which the others start. The d⁰ molecules of Cr, Ru and Os were tested too, unless a doubt says otherwise, but are taken as open shells only where all four functionals prefer that by 8 kJ/mol or more, since exact exchange favours it. Other singlet molecules are restricted and untested. r²SCAN has no exact exchange, and usually puts barriers too low. Spin–orbit coupling is left out, but for the levels of free O, OH and halogen atoms, which are from separate first-order PBE0 runs in our DFT code.", "CCSD(T)": "On restricted Hartree–Fock orbitals with a frozen core, in def2-TZVPP, plus MP2's change on going to def2-QZVPP. It isn't extrapolated to a complete basis. Transition metals' outer s and p shells, and the d shells of Ga to Br and In to I, are correlated in these valence bases with no counterpoise correction, which overbinds their saddles and complexes (by up to 26 kJ/mol, or 39%, in a few tests in MP2).", "thermal_terms": "Ideal gases at 1 bar, of rigid rotors with unscaled harmonic vibrations, each in one conformer. The entropy of modes under about 100 cm⁻¹ is damped by Grimme's formula. All the methods share these terms."}, "known_errors": ["Against measurements on small molecules, ωB97M-V missed three of our five marks. Its reaction enthalpies are off by 7 kJ/mol on average (8%) in 27 cases with no transition metal, which passed, and by 20 (24%) in 14 with one, which missed. Its 16 rates of abstraction are off threefold on average, which passed. Its 12 other rates are off twentyfold, and their changes between like cases by 106%, which missed. The worst are its only two of transition metals: Ti(NMe2)4 with NH3 is ten million times too slow, for no known reason, and Fe(CO)4 with H2, which changes spin, 20,000 times too fast. Its 20 activation energies are off by 7 kJ/mol (42%), which missed. In that order CCSD(T), which lacks that Ti case, is off by 6%, 16%, elevenfold, eightfold and 21%. Four more cases have no calculated rate. Nearly all the rates are of silanes and germanes, and none is of Mo, W, Ru, Rh or Ir, nor of an exchange between centres, a silylation, an addition to an oxo or a transfer of O.", "In 47 random cases with a rate, most of them small, a separate search from other random starts gave one over ten times higher in 1 (2%), by 300,000 times, and over ten times lower in 2.", "DFT refines only the potential's lowest saddle for a stage, unless that fails. "], "molecules": {"Pt(CH3)2": {"spin": "singlet", "charges_e": ["Pt +0.17"], "dipole_D": 0.38, "symmetry_number": 2}, "CH4": {"spin": "singlet", "reacting_bonds": ["C–H 1.10 Å, order 1.00"], "dipole_D": 0.0, "symmetry_number": 12}, "PtH(CH3)3": {"spin": "singlet", "reacting_bonds": ["Pt–C 2.11 Å, order 0.76", "Pt–H 1.64 Å, order 0.82"], "charges_e": ["Pt +0.46"], "dipole_D": 0.55, "symmetry_number": 1}}, "the_parted_bond_in_the_product": "C–H 3.75 Å, order 0.15", "reaction_enthalpy_at_298_K_kJ_mol": {"ωB97M-V": 90.8, "PBE0-D3(BJ)": 87.6, "r²SCAN-D4": 77.8, "CCSD(T)": 82.9, "range": "13.0 kJ/mol, 15% of their mean size", "signs": "agree"}, "of_which_zero_point_kJ_mol": 0.8, "reaction_entropy_at_298_K_J_mol_K": -131.2, "ωB97M-V_reaction_free_energy_at_1_bar_kJ_mol": {"100 °C": 139.9, "200 °C": 153.1, "300 °C": 166.1, "400 °C": 178.8}, "paths": [{"whole_spin": "singlet", "tries": 192, "path": "The lowest found, which DFT didn't confirm whole, so it has no rate. A lower one may exist.", "stages": [{"no_saddle_in_DFT": "The potential has one between the reactants' complex and the product. DFT converged one from it, but its descents didn't reach those minima.", "electronic_energy_of_the_potentials_saddle_over_the_free_reactants_kJ_mol": {"ωB97M-V": 64.2, "PW6B95-D3(BJ)": 74.7, "PBE0-D3(BJ)": 60.8, "r²SCAN-D4": 55.1, "range": "19.6 kJ/mol, 31% of their mean size", "signs": "agree"}}]}], "doubts": ["Some of these results are doubtful; see the notes after them."], "notes_on_the_results": {"doubts": ["PtH(CH3)3 didn't converge in PW6B95-D3(BJ).", "In ωB97X-D3(BJ) PtH(CH3)3 has a singlet form at least 114 kJ/mol lower, in which a new C–H bond has formed, so it may not last."]}, "run_times": ["search over shapes, conformers and spins, with the learned potential OrbMol-v2, 3 runs (5 to 14 atoms): 9 to 41 s each on 4 vCPUs (Intel Xeon).", "ωB97X-D3(BJ) relaxations and vibrations, and single points in four functionals, in PySCF, 2 runs (9 to 14 atoms): 113 to 1,441 s each on 8 vCPUs (AMD EPYC).", "ωB97X-D3(BJ) relaxations and vibrations, and single points in four functionals, in PySCF (5 atoms): 15 s on 4 vCPUs (AMD EPYC).", "search for a reaction's path, with the learned potential OrbMol-v2, 2 runs (14 atoms): 284 to 410 s each on 16 vCPUs (AMD EPYC).", "ωB97X-D3(BJ) saddle search and vibrations, and single points in four functionals, in PySCF (14 atoms): 4,638 s on 4 vCPUs (AMD EPYC).", "CCSD(T) in a triple-zeta basis, and MP2 in that and a quadruple-zeta one, in PySCF (9 atoms): 255 s on 8 vCPUs (Intel Xeon).", "CCSD(T) in a triple-zeta basis, and MP2 in that and a quadruple-zeta one, in PySCF (5 atoms): 7 s on 4 vCPUs (AMD EPYC).", "ωB97X-D3(BJ) relaxations and vibrations, and single points in four functionals, in PySCF (14 atoms): 176 s on 16 vCPUs (AMD EPYC).", "CCSD(T) in a triple-zeta basis, and MP2 in that and a quadruple-zeta one, in PySCF (14 atoms): 492 s on 16 vCPUs (AMD EPYC)."]}